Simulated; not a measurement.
{"property": "segregation of a dopant, solute or vacancy to a planar fault", "host": "BN", "host_structure": "zinc-blende", "fault": "coherent twin boundary on (1 1 1)", "guest": "Al on a site of B, neutral", "series": ["Guests on sites of B at the coherent twin boundary on (1 1 1) in zinc-blende BN"], "definition": "A segregation energy is that of the cell with the guest at a site, less that with it at the reference, 7.6 Å from the fault's middle. A negative one means that the fault binds the guest. The twin is a rotated one, which keeps the crystal's polarity. The record is for this charge alone, which needn't be the stable one.", "method": "r²SCAN, with plane waves and PAW, in a fixed periodic cell of 384 sites, in which the faults lie 17 Å apart and the guest 8.8 Å from its images. The learned potential PET-MAD, which knows no charge, relaxed 24 starts, with the guest or its neighbours pushed off each site. r²SCAN relaxed every atom, from each ideal site, shaken and without symmetry. The plane waves faded out smoothly about a cutoff of 510 eV, with Gaussian smearing of 0.01 eV, and energies are taken to zero width. The k-mesh was 3×3×1, shifted off Γ. The DFT code's search for lower electronic states ran on each final structure, and included magnetic ones. HSE06 and PBEsol repeated the main sites as single points on r²SCAN's structures, at 480 and 480 eV. The structures were scaled by 0.999 for PBEsol, which brings the pure host to that functional's own volume. There is no spin–orbit coupling, and no vibration or temperature. Neighbours are listed out to 1.91 Å, or to 1.22 times the nearest one's distance if that is more.", "known_errors": "No segregation energy has been checked against a measurement. Wider or longer cells moved ten guests' energies by 0.003 eV (3%) on average, and at most by 0.019. A search with about three times the starts, and harder shakes, changed one of 32 cases drawn at random by over 0.01 eV: an interstitial H, by 0.08. None of those guests had a lone pair.", "segregation_energy_on_the_site_nearest_the_fault's_middle_eV": {"r2SCAN": -0.109, "HSE06": -0.107, "PBEsol": -0.107}, "agreement": "The methods agree on the sign. They span 0.002, or 2% of their mean size.", "lowest_site_near_the_fault": {"height_ang": 1.31, "segregation_energy_eV": {"r2SCAN": -0.214, "HSE06": -0.208, "PBEsol": -0.202}}, "sites": [{"height_ang": -0.79, "segregation_energy_eV": {"r2SCAN": -0.109, "HSE06": -0.107, "PBEsol": -0.107}, "r2SCAN": {"without_the_guest": {"stacking": "hexagonal", "neighbours_ang": "3 N at 1.564, 1 N at 1.576", "bader_charge_e": 2.26}, "neighbours_ang": "4 N at 1.752", "move_off_the_site_ang": 0.01, "bader_charge_e": 2.51, "gap_on_a_mesh_that_misses_the_band_edges_eV": 5.38}}, {"height_ang": 1.31, "segregation_energy_eV": {"r2SCAN": -0.214, "HSE06": -0.208, "PBEsol": -0.202}, "r2SCAN": {"without_the_guest": {"stacking": "cubic", "neighbours_ang": "4 N at 1.564", "bader_charge_e": 2.27}, "neighbours_ang": "3 N at 1.752, 1 N at 1.764", "move_off_the_site_ang": 0.03, "bader_charge_e": 2.52, "gap_on_a_mesh_that_misses_the_band_edges_eV": 5.4}}, {"height_ang": -2.88, "segregation_energy_eV": {"r2SCAN": 0.011}, "r2SCAN": {"without_the_guest": {"stacking": "cubic", "neighbours_ang": "4 N at 1.563", "bader_charge_e": 2.26}, "neighbours_ang": "4 N at 1.748", "move_off_the_site_ang": 0.0, "bader_charge_e": 2.51, "gap_on_a_mesh_that_misses_the_band_edges_eV": 5.36}}, {"height_ang": 3.39, "segregation_energy_eV": {"r2SCAN": -0.004}, "r2SCAN": {"without_the_guest": {"stacking": "cubic", "neighbours_ang": "4 N at 1.563", "bader_charge_e": 2.26}, "neighbours_ang": "4 N at 1.748", "move_off_the_site_ang": 0.0, "bader_charge_e": 2.51, "gap_on_a_mesh_that_misses_the_band_edges_eV": 5.4}}, {"height_ang": -7.04, "segregation_energy_eV": {"r2SCAN": 0.0}, "r2SCAN": {"without_the_guest": {"stacking": "cubic", "neighbours_ang": "4 N at 1.563", "bader_charge_e": 2.26}, "neighbours_ang": "4 N at 1.748", "move_off_the_site_ang": 0.0, "bader_charge_e": 2.51, "gap_on_a_mesh_that_misses_the_band_edges_eV": 5.35}}, {"height_ang": 7.56, "role": "the reference", "stands_at_eV": 0.0, "r2SCAN": {"without_the_guest": {"stacking": "cubic", "neighbours_ang": "4 N at 1.563", "bader_charge_e": 2.26}, "neighbours_ang": "4 N at 1.748", "move_off_the_site_ang": 0.0, "bader_charge_e": 2.51, "gap_on_a_mesh_that_misses_the_band_edges_eV": 5.36}}], "change_in_the_fault's_energy_for_each_percent_of_those_sites_mJ_per_m2": {"about": "It's an estimate for dilute guests spread at random, with no segregation. One part sums the energies on the 4 atomic planes of B nearest the fault, and is uncertain by about 0.6, from the reference alone. The other is from the fault's own stress, as each per cent changes the lattice by +0.235%, taken as alike along all axes.", "r2SCAN": -5.7, "its_parts": {"from_the_sites": -9.0, "from_the_lattice": 3.3}}, "relaxation_volume_at_the_reference_from_the_cell's_pressure_r2SCAN_ang3": 8.3, "clean_fault_r2SCAN": {"energy_mJ_per_m2": 93.8, "expansion_along_the_normal_ang": 0.019, "volume_for_each_site_ang3": 5.89}, "perfect_crystal_r2SCAN": {"space_group": "F-43m (216)", "unstrained_cell_to_which_the_indices_refer": {"a_ang": 3.61, "b_ang": 3.61, "c_ang": 3.61, "alpha": 90.0, "beta": 90.0, "gamma": 90.0}, "bulk_modulus_at_fixed_shape_and_sites_GPa": 391, "unstrained_gap_eV": 5.0}, "structures_r2SCAN": {"about": "The atoms are those nearest the guest, in Å from it, with z along the fault's normal.", "cell_ang": [[7.657, -4.421, 0.0], [0.0, 8.842, 0.0], [0.0, 0.0, 33.382]], "at_a_height_of_-0.79_ang": ["Al 0.000 0.000 0.000", "N -1.424 0.822 -0.603", "N 0.000 -1.644 -0.603", "N 1.424 0.822 -0.603", "N 0.000 0.000 1.754", "B 1.315 2.236 -0.027", "B 2.594 0.021 -0.027", "B -1.278 -2.257 -0.027", "B 1.278 -2.257 -0.027", "B -2.594 0.021 -0.027", "B -1.315 2.236 -0.027", "B -1.287 0.743 2.142", "B 0.000 -1.486 2.142", "B 1.287 0.743 2.142", "B -1.311 0.757 -2.134", "B 0.000 -1.514 -2.134", "B 1.311 0.757 -2.134"], "at_the_reference": ["Al 0.000 0.000 0.000", "N 1.425 0.822 -0.592", "N 0.000 -1.645 -0.592", "N -1.425 0.822 -0.592", "N 0.000 0.000 1.750", "B 1.313 2.237 -0.018", "B 2.594 0.018 -0.018", "B -1.281 -2.256 -0.018", "B 1.281 -2.256 -0.018", "B -2.594 0.018 -0.018", "B -1.313 2.237 -0.018", "B 0.000 1.484 2.134", "B -1.285 -0.743 2.134", "B 1.285 -0.743 2.134", "B 1.312 0.757 -2.122", "B 0.000 -1.515 -2.122", "B -1.312 0.757 -2.122"]}, "run_times": ["r²SCAN relaxation of the perfect crystal, in the DFT code (2 atoms): 6 s on 8 vCPUs (AMD EPYC).", "r²SCAN relaxation of a fault, with single points of it and of the perfect crystal, in the DFT code (32 atoms): 139 s on 16 vCPUs (Intel Xeon).", "a search of a guest's sites and forms on the learned potential PET-MAD (384 atoms): 349 s on 16 vCPUs (Intel Xeon).", "r²SCAN runs of the wide cell without a guest, in the DFT code, 2 runs (384 atoms): 30 to 224 s each on 16 vCPUs (AMD EPYC, Intel Xeon).", "r²SCAN relaxation and single point of a guest at one site, in the DFT code, 6 runs (384 atoms): 488 to 2,480 s each on 16 vCPUs (AMD EPYC, Intel Xeon).", "HSE06 single points on r²SCAN's structures, in the DFT code (384 atoms): 98 s on one H100.", "PBEsol search for the perfect crystal's volume, in the DFT code (2 atoms): 4 s on 8 vCPUs (AMD EPYC).", "PBEsol single points on r²SCAN's structures, in the DFT code, 3 runs (384 atoms): 224 to 436 s each on 16 vCPUs (AMD EPYC, Intel Xeon)."]}